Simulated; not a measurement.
{"formula": "LaCoSb", "space_group": "Cmcm", "property": "altermagnetism and spin splitting", "method": {"name": "r²SCAN", "program": "dft", "known_error": "Its classing of a given order agreed with a second analysis for all 137 antiferromagnets in our tests, so it is as sure as the calculated order and structure."}, "notes": ["These values belong to the calculated collinear order, which may well not be the real one, and another order would have others.", "In the calculated order, spins are opposed in all of the Co–Co pairs at 4.40 Å and in none at 4.49 Å. The real crystal's pattern can be another.", "The values leave out spin–orbit coupling.", "The remaining notes are on the crystal's structure and ground state.", "r²SCAN can give a metal moments that are too large, or that the real one lacks, and can choose the wrong order."], "caution": "The crystal's structure or ground state is in some doubt; see the notes after the results.", "structure": {"cell": {"a": 4.495, "b": 7.566, "c": 8.665}, "sites": [["La", "4a", 0, 0, 0], ["Co", "4c", 0, 0.3165, 0.25], ["Sb", "4c", 0, 0.6598, 0.25]], "relaxed_in": "r²SCAN", "starting_structure": "a guess, made by putting other elements into a known structure and scaling its cell"}, "values": {"is_altermagnet": false, "largest_spin_moment_within_a_sphere_μB": 1.58}, "ground_state": {"method": "r²SCAN", "program": "dft", "energy_above_hull_meV_per_atom": 362, "magnetic_order": "antiferromagnetic", "kind_of_order_is_decided_in_this_method": false}, "notes_on_the_results": {"notes": ["It isn't an altermagnet, since a translation takes one spin's atoms to the other's, which makes the two spins' bands the same at every k-point. None of the orders that were searched is one.", "The remaining notes are on the crystal's structure and ground state.", "The crystal's relaxation began in space group Pnma with 12 atoms in the primitive cell, and ended within 0.03 Å of the higher symmetry of space group Cmcm.", "Started from a learned potential's guess instead, DFT relaxes the crystal into another form, with space group Pnma and 22.77 Å³ per atom, which is 11 meV per atom lower, and which the energy above the hull doesn't count."]}}